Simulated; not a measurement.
{"property": "wetting of a surface by a metal: the energies of its first pseudomorphic layers", "metal": "Nb", "substrate": "bare TiN(111), ending in Ti", "series": ["Whole layers on bare TiN(111), ending in Ti, by the metal", "Whole layers of Nb, by the substrate"], "slab": "The slab was cut from the bulk crystal, with 7 atomic layers, of which 4 are Ti. The lowest 3 are held at the bulk's places. A held layer of O covers its back. Its cell has 8 atoms. This slab's lowest state is magnetic in r²SCAN+rVV10, and more weakly so in RPBE, which wasn't checked against a measurement.", "method": "Plane-wave PAW DFT, with a dipole correction, a 16×16 k-mesh and 0.15 eV of Gaussian smearing, from which the energies are extrapolated to none. r²SCAN+rVV10 (cutoff 570 eV) chose the structures. PBEsol (510 eV), rev-vdW-DF2 (510 eV) and RPBE (510 eV) relaxed those again wherever they give a value, with no wider search. All are on r²SCAN+rVV10's lattice. In the DFT code each final energy had a search for lower electronic states with collinear spins, which doesn't try every magnetic order. There is no spin–orbit, zero-point or thermal term, and no vibrations were calculated. The free atom is in each method's lowest state, which needn't be the real atom's.", "search": "Each layer has one atom in the face's smallest cell. It was relaxed from several symmetric places on each of the lowest stacks so far. Each method then relaxed the best again from a shifted start with no symmetry, while the other places may be saddles. The face's smallest cell allows nothing with a longer period, such as a slightly denser or looser layer, a dislocation, a ripple, or an alloy or antiferromagnetic order within a layer, any of which could lie lower. The clean face is unreconstructed too, which favours wetting where the real one reconstructs.", "definitions": "A layer's energy is the best stack's with it less the best without it, for each atom, over the unstrained bulk metal. If the first is negative, a whole layer is lower than large islands on this bare surface, so the metal wets it in equilibrium. If it's positive, this pseudomorphic layer alone doesn't wet.", "known_errors": "This method missed our own mark against measurements. In r²SCAN+rVV10 the first layer's sign gave the observed growth in 29 of 35 pairs, and wrongly said 'wets' in 1 and 'does not wet' in 5, while guessing that metals alone are wetted gets 29. Most of the latter misses are cobalt's. Real growth needn't be in equilibrium, and no nitride or carbide was among those pairs. On twelve of their own faces, metals' layers, which should be zero, were within 0.04 eV of it (about 1% of their cohesive energies). The smallest cell can hold a layer that isn't stable. ", "doubts": ["Some of these results are doubtful; see the notes after them."], "layers'_energies_over_the_bulk_metal_eV": {"layer 1": {"r²SCAN+rVV10": 0.19, "PBEsol": 0.24, "rev-vdW-DF2": 0.17, "RPBE": 0.14}, "layer 2": {"r²SCAN+rVV10": 0.05, "PBEsol": 0.02, "rev-vdW-DF2": 0.04, "RPBE": 0.05}, "layer 3": {"r²SCAN+rVV10": 0.08, "PBEsol": 0.09, "rev-vdW-DF2": 0.08, "RPBE": 0.08}}, "agreement_on_the_sign": {"layer 1": "all 4 methods agree", "layer 2": "too close to tell, as a value is within 0.04 eV of zero", "layer 3": "all 4 methods agree"}, "first_layer's_change_of_the_surface_energy_J_per_m2": {"r²SCAN+rVV10": 0.4, "PBEsol": 0.5, "rev-vdW-DF2": 0.36, "RPBE": 0.29}, "first_layer's_binding_against_free_atoms_eV": {"r²SCAN+rVV10": 6.57, "PBEsol": 7.46, "rev-vdW-DF2": 7.17, "RPBE": 6.25}, "free_atom's_unpaired_electrons": {"r²SCAN+rVV10": 5.0, "PBEsol": 5.0, "rev-vdW-DF2": 5.0, "RPBE": 5.0}, "bulk_metal_cohesive_energy_eV": {"r²SCAN+rVV10": 6.76, "PBEsol": 7.7, "rev-vdW-DF2": 7.34, "RPBE": 6.39}, "in_r²SCAN+rVV10": {"surface_cell_ang": [[2.587, -1.494], [0.0, 2.987]], "bulk_metal": "bcc, with a = 3.294 Å", "principal_strains_of_the_layers_percent": {"against its own bcc (110)": [11.1, -9.3], "against fcc (111) at the same volume per atom": [1.8, 1.8]}, "clean_slab": {"work_function_eV": 4.57}, "with 1 layer": {"neighbours_beneath_from_the_first_layer_up": ["2 Ti at 2.79 Å"], "top_layer's_other_places_over_this_one_eV": {"3 Ti at 2.95 Å, and straight above Ti at a depth of 4.79 Å": 0.03, "1 Ti at 2.66 Å, and straight above Ti at a depth of 2.66 Å": 0.81}, "bader_charges_from_the_first_layer_up_e": [-0.41], "Hirshfeld_moments_from_the_first_layer_up_muB": [0.32], "top_layer's_d_band_centre_within_-10_to_8_eV_of_the_Fermi_level_eV": 0.91, "work_function_eV": 4.75, "atoms_ang": ["O 0.000 0.000 2.000", "Ti 1.725 0.000 2.950", "N 0.862 1.494 4.170", "Ti 0.000 0.000 5.389", "N 1.723 -0.002 6.625", "Ti 0.853 1.477 7.858", "N -0.003 -0.005 9.055", "Ti 1.742 0.030 10.247", "Nb 3.113 -0.582 12.600"]}, "with 2 layers": {"neighbours_beneath_from_the_first_layer_up": ["2 Ti at 2.84 Å", "2 Nb at 2.70 Å"], "bader_charges_from_the_first_layer_up_e": [-0.24, -0.07], "Hirshfeld_moments_from_the_first_layer_up_muB": [0.0, 0.0], "top_layer's_d_band_centre_within_-10_to_8_eV_of_the_Fermi_level_eV": 0.9, "work_function_eV": 4.6, "atoms_ang": ["O 0.000 0.000 2.000", "Ti 1.725 0.000 2.950", "N 0.862 1.494 4.170", "Ti 0.000 0.000 5.389", "N 1.726 0.004 6.625", "Ti 0.862 1.494 7.862", "N 0.000 0.001 9.066", "Ti 1.732 0.013 10.239", "Nb 3.116 -0.576 12.644", "Nb 4.416 -4.298 14.892"]}, "with 3 layers": {"neighbours_beneath_from_the_first_layer_up": ["2 Ti at 2.84 Å", "2 Nb at 2.77 Å", "2 Nb at 2.70 Å, and straight above Nb at a depth of 4.58 Å"], "bader_charges_from_the_first_layer_up_e": [-0.32, 0.06, -0.06], "Hirshfeld_moments_from_the_first_layer_up_muB": [0.0, 0.0, 0.0], "top_layer's_d_band_centre_within_-10_to_8_eV_of_the_Fermi_level_eV": 0.92, "work_function_eV": 4.65, "atoms_ang": ["O 0.000 0.000 2.000", "Ti 1.725 0.000 2.950", "N 0.862 1.494 4.170", "Ti 0.000 0.000 5.389", "N 1.726 0.003 6.624", "Ti 0.861 1.491 7.857", "N 0.000 0.001 9.066", "Ti 1.734 0.015 10.234", "Nb 3.136 -0.548 12.642", "Nb 4.439 -4.269 14.973", "Nb 5.734 -5.015 17.223"]}}, "notes_on_the_results": {"doubts": ["The program questioned the state or energy of the free atom in PBEsol (fractionally_occupied_shell) and the free atom in rev-vdW-DF2 (fractionally_occupied_shell).", "The clean slab is magnetic in r²SCAN+rVV10, PBEsol, rev-vdW-DF2 and RPBE, which may be an artefact, and the energies there include whatever of that magnetism the metal quenches."]}, "run_times": ["r²SCAN+rVV10 relaxation of a clean slab (8 atoms): 151 s on 16 vCPUs (AMD EPYC).", "r²SCAN+rVV10 relaxation of whole layers, with the search for lower states, in the DFT code, 27 runs (9 to 11 atoms): 111 to 1,276 s each on 8 vCPUs (AMD EPYC, Intel Xeon).", "r²SCAN+rVV10 relaxation of whole layers from a shifted start, with no symmetry, in the DFT code, 3 runs (9 to 11 atoms): 161 to 238 s each on 8 vCPUs (AMD EPYC).", "PBEsol relaxation of a clean slab (8 atoms): 11 s on 16 vCPUs (AMD EPYC).", "PBEsol relaxation of whole layers, with the search for lower states, in the DFT code, 3 runs (9 to 11 atoms): 123 to 201 s each on 8 vCPUs (AMD EPYC).", "PBEsol relaxation of whole layers from a shifted start, with no symmetry, in the DFT code, 3 runs (9 to 11 atoms): 97 to 135 s each on 8 vCPUs (AMD EPYC).", "rev-vdW-DF2 relaxation of a clean slab (8 atoms): 10 s on 16 vCPUs (AMD EPYC).", "rev-vdW-DF2 relaxation of whole layers, with the search for lower states, in the DFT code, 3 runs (9 to 11 atoms): 144 to 196 s each on 8 vCPUs (AMD EPYC).", "rev-vdW-DF2 relaxation of whole layers from a shifted start, with no symmetry, in the DFT code, 3 runs (9 to 11 atoms): 83 to 108 s each on 8 vCPUs (AMD EPYC).", "RPBE relaxation of a clean slab (8 atoms): 12 s on 16 vCPUs (AMD EPYC).", "RPBE relaxation of whole layers, with the search for lower states, in the DFT code, 3 runs (9 to 11 atoms): 150 to 226 s each on 8 vCPUs (AMD EPYC).", "RPBE relaxation of whole layers from a shifted start, with no symmetry, in the DFT code, 3 runs (9 to 11 atoms): 77 to 140 s each on 8 vCPUs (AMD EPYC).", "r²SCAN+rVV10 single point of a clean slab, with the search for lower states, in the DFT code (8 atoms): 94 s on 16 vCPUs (AMD EPYC).", "r²SCAN+rVV10 states of a free atom in the DFT code (1 atoms): 95 s on 8 vCPUs (AMD EPYC).", "r²SCAN+rVV10 relaxation of a bulk metal in the DFT code (1 atoms): 14 s on 8 vCPUs (AMD EPYC).", "PBEsol single point of a clean slab, with the search for lower states, in the DFT code (8 atoms): 49 s on 16 vCPUs (AMD EPYC).", "PBEsol states of a free atom in the DFT code (1 atoms): 17 s on 8 vCPUs (AMD EPYC).", "PBEsol relaxation of a bulk metal in the DFT code (1 atoms): 14 s on 8 vCPUs (AMD EPYC).", "rev-vdW-DF2 single point of a clean slab, with the search for lower states, in the DFT code (8 atoms): 74 s on 16 vCPUs (AMD EPYC).", "rev-vdW-DF2 states of a free atom in the DFT code (1 atoms): 48 s on 8 vCPUs (AMD EPYC).", "rev-vdW-DF2 relaxation of a bulk metal in the DFT code (1 atoms): 13 s on 8 vCPUs (AMD EPYC).", "RPBE single point of a clean slab, with the search for lower states, in the DFT code (8 atoms): 52 s on 16 vCPUs (AMD EPYC).", "RPBE states of a free atom in the DFT code (1 atoms): 28 s on 8 vCPUs (AMD EPYC).", "RPBE relaxation of a bulk metal in the DFT code (1 atoms): 11 s on 8 vCPUs (AMD EPYC)."]}